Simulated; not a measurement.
{"material": "Hf0.5Zr0.5O2 with Si on 12.5% of the cation sites, as a (001) film at -2% biaxial strain", "wanted": "its permittivity, stiffness and piezoelectric constants", "method": "Plane-wave PAW r²SCAN+rVV10 relaxations, in a cell of 96 sites, from starts that the learned potential PET-MAD proposed.", "no_result": "No stress-free polar phase was found for this composition, so there was no plane from which to strain a film.", "run_times": ["one phase's search with PET-MAD, and its r²SCAN+rVV10 relaxations, 3 runs (96 atoms): 491 to 723 s each on 4 vCPUs (AMD EPYC).", "one phase's search with PET-MAD, and its r²SCAN+rVV10 relaxations, 3 runs (96 atoms): 288 to 661 s each on 8 vCPUs (AMD EPYC)."]}